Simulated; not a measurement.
{"material": "I-42m Zr₃GeO₈(001) on Pnna GeAsSe(001)", "family": "junctions of semiconductors and insulators", "design": {"substrate": "GeAsSe", "film": "Zr3GeO8", "fit": 1}, "method": "One abrupt interface between two stoichiometric slabs in vacuum, at 0 K, with the film strained to the substrate. Indices are on the axes of each space group's standard setting. Each crystal was relaxed beforehand in r²SCAN+rVV10 in VASP. The learned potential PET-MAD ranked its faces and endings, and with D3 chose the arrangement, and but for magnetic metals and some other magnets set the film's thinning and inner displacements and each slab's far face, which DFT holds as they are. r²SCAN+rVV10 in our DFT code (PAW, 480 eV, dipole correction) relaxed up to 6 Å on each side of the interface, and the same atoms of each slab alone, for up to three pairs of endings. The values are those of the pair with the highest work of separation less the cost of its two cuts, which is the potential's less what the bare slabs gain in DFT. Band edges are those of the unstrained bulk crystals in HSE06, plus any spin–orbit shift from r²SCAN in VASP, lined up by the atoms' potentials in each slab's middle, and followed to the interface along any field there.", "check_against_measurements": {"summary": "The valence offsets were compared with published measurements on 103 pairs, whatever face was measured, and the conduction offsets on 40, many of them derived from measured gaps. They were 0.91 and 0.93 eV off (root mean square). Half of the valence offsets were within 0.38 eV, but 19 missed by over 1 eV, and the worst by 3.9 eV. Sorted afterwards, those with a face that is said to be made neutral by a partly filled plane, or with a warning of a field, did no better than predicting no change, and those with a gap of over 6 eV were about 1.2 eV off. The work and the dipole are unchecked. About a fifth of the library was added after this comparison: most of its magnets, ordered alloys and semimetals, every crystal of over 24 atoms, and those with Pr, Nd or a noble gas.", "properties": {"valence offset": {"bar": "missed, with a mean error in a change of 0.92 eV, against a bar of 0.35 and 1.76 for predicting no change", "least_change_taken_as_resolved": "0.95 eV"}, "conduction offset": {"bar": "missed, with a mean error in a change of 0.70 eV, against a bar of 0.35 and 1.42 for predicting no change", "least_change_taken_as_resolved": "0.95 eV"}}}, "known_limit": "Our DFT code often warns that a k-mesh, which is shifted off Γ, lacks the crystal's symmetry. For 107 bulk crystals with that warning, the HSE06 gaps were within 0.1 eV of VASP's. Its effect on the slabs is untested.", "warnings": ["Nothing tests how far the two crystals would react in time, or whether this interface could be grown. Other faces, endings or oxygen contents can give very different values."], "substrate": {"formula": "GeAsSe", "space_group": "Pnna", "lattice_lengths_A": [5.091, 10.189, 11.843], "face": "(001)", "cells_in_the_ending": 1, "outer_planes_before_relaxing": "As₂Se₂, Ge₃ at 1.6 Å, Ge at 1.8 Å", "on_the_relaxed_bare_face": "each element's outermost atom lies at a depth of 0.0 Å for Se, 0.3 Å for As and 1.5 Å for Ge", "hse06_gap_eV": 2.28, "r2scan_rvv10_gap_without_spin_orbit_coupling_eV": 1.83, "spin_orbit_coupling_included": true, "bare_ionisation_energy_eV": 6.04, "bare_electron_affinity_eV": 3.76}, "film": {"formula": "Zr3GeO8", "space_group": "I-42m", "lattice_lengths_A": [5.009, 5.009, 10.454], "face": "(001)", "cells_in_the_ending": 1, "outer_planes_before_relaxing": "O₂, ZrGe at 0.9 Å, O₂ at 1.9 Å, O₂ at 2.6 Å", "on_the_relaxed_bare_face": "each element's outermost atom lies at a depth of 0.0 Å for O, 0.7 Å for Ge and 0.9 Å for Zr", "note": "The lattice lengths are the unstrained crystal's, and the bare levels the strained film's.", "hse06_gap_eV": 5.72, "r2scan_rvv10_gap_without_spin_orbit_coupling_eV": 4.58, "spin_orbit_coupling_included": true, "bare_ionisation_energy_eV": 8.66, "bare_electron_affinity_eV": 2.95}, "fit": "2 cells of Zr₃GeO₈(001) on 1 of GeAsSe(001), with [010] along [100], in 51.9 Å² and 144 atoms; the film is strained by +1.7% and +1.6% in the plane and −0.9% along its normal", "values": {"valence_offset_eV": -1.86, "conduction_offset_eV": 1.57, "work_of_separation_J_per_m2": 0.48, "shortest_distance_across_A": 3.04, "interface_dipole_eV": 0.76, "alignment": "straddling (type I), with the lower conduction edge in GeAsSe and the higher valence edge in GeAsSe"}, "standard_errors": {"valence_offset_eV": 0.04, "conduction_offset_eV": 0.04, "interface_dipole_eV": 0.04, "shortest_distance_across_A": 0.02}, "definitions": {"valence_offset_eV": "The film's valence edge less the substrate's.", "conduction_offset_eV": "The film's conduction edge less the substrate's.", "work_of_separation_J_per_m2": "The energy to part the interface into two relaxed slabs, with the film still strained.", "shortest_distance_across_A": "The shortest distance between an atom of the substrate and one of the film.", "interface_dipole_eV": "How far joining raises the film's levels against the substrate's, from where a common vacuum level puts them.", "standard_errors": "Rough allowances for tied endings, a field in a slab, charge in r²SCAN's bands or a semimetal's gap on the k-mesh. They aren't statistical, and leave out the method's own error."}, "search": ["the learned potential PET-MAD, with D3's dispersion, relaxed 32 placings of 2 pairs of endings, and has a work of separation of 0.49 J/m² for this one", "GeAsSe ends, before relaxing and in one cell of its face, in As₂Se₂, Ge₃ at 1.6 Å, Ge at 1.8 Å", "Zr₃GeO₈ ends, before relaxing and in one cell of its face, in O₂, ZrGe at 0.9 Å, O₂ at 1.9 Å, O₂ at 2.6 Å"], "other_endings": ["in the same DFT with Zr₃GeO₈ ending in O₂, Zr₂ at 1.0 Å, O₂ at 1.9 Å, O₂ at 2.6 Å, which ranks 0.02 J/m² behind: valence offset −1.94 eV, conduction offset +1.50 eV, dipole +0.84 eV and work of separation 0.48 J/m², with a bare ionisation energy of 8.82 eV for Zr₃GeO₈ and O–Se nearest across (its joined cell's furthest atom, of O, moved 0.33 Å)", "another pair of endings ties with the first, in this ranking or in the potential's alone, so its values could have come first"], "bonding": "shortest distance across 3.04 Å (O–As, the film's atom first); contacts within 1.17 times their covalent radii and 0.7 Å of both atoms' shortest: Zr–Se 3.9 per nm² at 3.17–3.19 Å", "structure": {"cell_A": [[5.091, 0.0, 0.0], [0.0, 10.189, 0.0], [0.0, 0.0, 57.6]], "symbols": "Se Se As As Ge Ge Ge Ge As As Se Se Se Se As As Ge Ge Ge Ge As As Se Se Se Se As As Ge Ge Ge Ge As As Se Se Se Se As As Ge Ge Ge Ge As As Se Se O O Zr Zr O O O O Zr Ge O O O O Zr Zr O O O O Zr Ge O O O O Zr Zr O O O O Zr Ge O O O O Zr Zr O O O O Zr Ge O O O O Zr Zr O O O O Zr Ge O O O O Zr Zr O O O O Zr Ge O O O O Zr Zr O O O O Zr Ge O O O O Zr Zr O O O O Zr Ge O O", "substrate_atoms": 48, "positions_from_the_learned_potential_A": [[4.74, 1.58, 7.29], [2.9, 8.61, 7.29], [0.4, 5.96, 7.57], [2.15, 4.23, 7.57], [3.82, 10.19, 8.78], [1.52, 7.64, 8.97], [1.03, 2.56, 8.97], [3.82, 5.1, 9.17], [0.41, 9.31, 10.37], [2.15, 0.88, 10.37], [4.72, 3.49, 10.65], [2.92, 6.7, 10.65], [0.36, 6.69, 13.27], [2.18, 3.5, 13.27], [4.69, 0.87, 13.51], [2.95, 9.32, 13.51], [1.27, 5.09, 14.76], [3.6, 2.55, 14.93], [4.04, 7.64, 14.93], [1.27, 0.0, 15.11], [4.69, 4.22, 16.36], [2.95, 5.97, 16.36], [0.36, 8.6, 16.59], [2.18, 1.59, 16.59], [4.73, 1.59, 19.19], [2.91, 8.6, 19.19], [0.4, 5.97, 19.43], [2.15, 4.22, 19.43], [3.82, 0.0, 20.68], [1.5, 7.64, 20.85], [1.05, 2.55, 20.85], [3.82, 5.09, 21.03], [0.4, 9.32, 22.28], [2.15, 0.87, 22.28], [4.73, 3.5, 22.51], [2.91, 6.69, 22.51], [0.35, 6.63, 25.14], [2.18, 3.45, 25.14], [4.69, 0.82, 25.42], [2.94, 9.27, 25.42], [1.27, 5.05, 26.63], [3.61, 2.53, 26.8], [4.02, 7.56, 26.8], [1.27, 10.13, 27.01], [4.71, 4.17, 28.23], [2.92, 5.92, 28.23], [0.35, 8.52, 28.44], [2.19, 1.55, 28.44], [2.46, 1.18, 50.31], [0.07, 8.66, 50.31], [1.27, 10.02, 49.37], [3.81, 2.37, 49.37], [4.83, 0.84, 48.51], [2.8, 9.0, 48.51], [2.35, 1.29, 47.67], [0.18, 8.56, 47.67], [3.81, 10.01, 46.8], [1.26, 2.37, 46.77], [2.36, 8.55, 45.87], [0.17, 1.29, 45.87], [4.81, 9.03, 45.13], [2.81, 0.81, 45.13], [3.81, 2.38, 44.21], [1.26, 10.02, 44.18], [2.26, 8.45, 43.26], [0.26, 1.39, 43.25], [4.9, 8.95, 42.54], [2.71, 0.89, 42.54], [1.26, 2.37, 41.6], [3.81, 10.02, 41.6], [4.9, 0.9, 40.67], [2.72, 8.95, 40.67], [2.26, 1.39, 39.95], [0.27, 8.45, 39.95], [1.26, 10.02, 39.02], [3.81, 2.37, 39.0], [4.8, 0.81, 38.08], [2.81, 9.03, 38.07], [2.35, 1.3, 37.35], [0.17, 8.53, 37.35], [3.81, 10.01, 36.42], [1.26, 2.37, 36.42], [2.35, 8.55, 35.51], [0.19, 1.28, 35.51], [4.79, 9.04, 34.73], [2.82, 0.82, 34.72], [3.77, 2.4, 33.83], [1.22, 10.07, 33.83], [2.25, 8.53, 32.94], [0.29, 1.47, 32.95], [4.95, 9.03, 32.0], [2.71, 1.03, 32.01], [1.26, 2.45, 31.29], [3.82, 10.11, 31.08], [4.97, 1.11, 30.38], [2.67, 8.93, 30.38], [2.46, 6.28, 50.31], [0.07, 3.57, 50.31], [1.27, 4.92, 49.37], [3.81, 7.47, 49.37], [4.83, 5.93, 48.51], [2.8, 3.91, 48.51], [2.35, 6.38, 47.67], [0.18, 3.46, 47.67], [3.81, 4.92, 46.8], [1.26, 7.47, 46.77], [2.36, 3.46, 45.87], [0.17, 6.38, 45.87], [4.81, 3.94, 45.13], [2.81, 5.91, 45.13], [3.81, 7.47, 44.21], [1.26, 4.92, 44.18], [2.26, 3.35, 43.26], [0.26, 6.48, 43.25], [4.9, 3.85, 42.54], [2.71, 5.98, 42.54], [1.26, 7.47, 41.6], [3.81, 4.92, 41.6], [4.9, 5.99, 40.67], [2.72, 3.85, 40.67], [2.26, 6.48, 39.95], [0.27, 3.36, 39.95], [1.26, 4.92, 39.02], [3.81, 7.47, 39.0], [4.8, 5.9, 38.08], [2.81, 3.93, 38.07], [2.35, 6.4, 37.35], [0.17, 3.44, 37.35], [3.81, 4.92, 36.42], [1.26, 7.47, 36.42], [2.35, 3.45, 35.51], [0.19, 6.38, 35.51], [4.79, 3.94, 34.74], [2.82, 5.92, 34.73], [3.77, 7.49, 33.84], [1.22, 4.97, 33.83], [2.25, 3.44, 32.94], [0.28, 6.57, 32.94], [4.93, 3.91, 32.04], [2.73, 6.14, 32.05], [1.28, 7.57, 31.29], [3.83, 5.02, 31.15], [4.98, 6.16, 30.38], [2.66, 3.89, 30.38]], "relaxed_positions_A": [[4.74, 1.58, 7.29], [2.9, 8.61, 7.29], [0.4, 5.96, 7.57], [2.15, 4.23, 7.57], [3.82, 10.19, 8.78], [1.52, 7.64, 8.97], [1.03, 2.56, 8.97], [3.82, 5.1, 9.17], [0.41, 9.31, 10.37], [2.15, 0.88, 10.37], [4.72, 3.49, 10.65], [2.92, 6.7, 10.65], [0.36, 6.69, 13.27], [2.18, 3.5, 13.27], [4.69, 0.87, 13.51], [2.95, 9.32, 13.51], [1.27, 5.09, 14.76], [3.6, 2.55, 14.93], [4.04, 7.64, 14.93], [1.27, 0.0, 15.11], [4.69, 4.22, 16.36], [2.95, 5.97, 16.36], [0.36, 8.6, 16.59], [2.18, 1.59, 16.59], [4.73, 1.59, 19.19], [2.91, 8.6, 19.19], [0.4, 5.97, 19.43], [2.15, 4.22, 19.43], [3.82, 0.0, 20.68], [1.5, 7.64, 20.85], [1.05, 2.55, 20.85], [3.82, 5.09, 21.03], [0.4, 9.32, 22.28], [2.15, 0.87, 22.28], [4.73, 3.5, 22.51], [2.91, 6.69, 22.51], [0.36, 6.67, 25.09], [2.18, 3.44, 25.09], [4.7, 0.82, 25.38], [2.93, 9.29, 25.38], [1.27, 5.06, 26.56], [3.62, 2.53, 26.76], [4.02, 7.58, 26.76], [1.27, 10.15, 26.99], [4.71, 4.19, 28.16], [2.93, 5.92, 28.16], [0.36, 8.53, 28.42], [2.2, 1.58, 28.42], [2.42, 1.18, 50.33], [0.04, 8.66, 50.33], [1.23, 10.01, 49.39], [3.78, 2.37, 49.39], [4.79, 0.84, 48.53], [2.76, 9.0, 48.53], [2.32, 1.28, 47.69], [0.14, 8.55, 47.69], [3.78, 10.01, 46.82], [1.23, 2.37, 46.79], [2.33, 8.55, 45.89], [0.13, 1.28, 45.89], [4.77, 9.03, 45.15], [2.78, 0.81, 45.15], [3.77, 2.37, 44.22], [1.23, 10.01, 44.2], [2.22, 8.44, 43.28], [0.23, 1.38, 43.27], [4.86, 8.94, 42.55], [2.68, 0.89, 42.55], [1.23, 2.37, 41.62], [3.77, 10.01, 41.62], [4.86, 0.89, 40.69], [2.69, 8.94, 40.69], [2.22, 1.39, 39.97], [0.23, 8.45, 39.97], [1.23, 10.01, 39.04], [3.77, 2.37, 39.02], [4.77, 0.8, 38.1], [2.77, 9.02, 38.09], [2.32, 1.3, 37.37], [0.13, 8.53, 37.37], [3.77, 10.01, 36.44], [1.23, 2.37, 36.44], [2.31, 8.55, 35.54], [0.15, 1.28, 35.54], [4.76, 9.03, 34.76], [2.79, 0.82, 34.75], [3.76, 2.38, 33.85], [1.2, 10.05, 33.85], [2.25, 8.53, 32.98], [0.31, 1.49, 32.99], [4.96, 9.05, 32.03], [2.74, 1.04, 32.04], [1.28, 2.46, 31.32], [3.84, 10.13, 31.09], [5.0, 1.13, 30.42], [2.68, 8.94, 30.42], [2.42, 6.28, 50.33], [0.04, 3.56, 50.33], [1.23, 4.92, 49.39], [3.78, 7.46, 49.39], [4.79, 5.93, 48.53], [2.76, 3.9, 48.53], [2.32, 6.38, 47.69], [0.14, 3.46, 47.69], [3.78, 4.92, 46.82], [1.23, 7.46, 46.79], [2.33, 3.46, 45.89], [0.13, 6.38, 45.89], [4.77, 3.93, 45.15], [2.78, 5.9, 45.15], [3.77, 7.47, 44.22], [1.23, 4.92, 44.2], [2.22, 3.35, 43.28], [0.23, 6.48, 43.27], [4.86, 3.85, 42.55], [2.68, 5.98, 42.55], [1.23, 7.46, 41.62], [3.77, 4.92, 41.62], [4.86, 5.99, 40.69], [2.69, 3.85, 40.69], [2.22, 6.48, 39.97], [0.23, 3.36, 39.97], [1.23, 4.92, 39.04], [3.77, 7.47, 39.02], [4.77, 5.9, 38.1], [2.77, 3.93, 38.09], [2.32, 6.4, 37.37], [0.13, 3.43, 37.37], [3.77, 4.92, 36.44], [1.23, 7.46, 36.44], [2.31, 3.45, 35.54], [0.15, 6.37, 35.54], [4.76, 3.94, 34.76], [2.79, 5.91, 34.76], [3.76, 7.47, 33.85], [1.2, 4.96, 33.85], [2.25, 3.43, 32.98], [0.3, 6.59, 32.99], [4.95, 3.94, 32.07], [2.75, 6.15, 32.07], [1.29, 7.59, 31.32], [3.84, 5.03, 31.15], [5.02, 6.19, 30.43], [2.66, 3.88, 30.44]], "largest_force_eV_per_A": 0.05}, "run_times": ["structure search with the learned potential PET-MAD and D3 (144 atoms): 522 s on 16 vCPUs (AMD EPYC).", "r²SCAN+rVV10 potentials and edges of a bulk crystal in our DFT code, 2 runs (12 to 24 atoms): 9 to 32 s each on 16 vCPUs (Intel Xeon).", "HSE06 band edges of a bulk crystal in our DFT code (24 atoms): 33 s on 60 vCPUs (Intel Xeon).", "HSE06 band edges of a bulk crystal in our DFT code (12 atoms): 13 s on 16 vCPUs (AMD EPYC).", "r²SCAN+rVV10 relaxation of a slab in our DFT code, 5 runs (48 to 144 atoms): 49 to 622 s each on 16 vCPUs (AMD EPYC, Intel Xeon).", "r²SCAN+rVV10 single point of a slab in our DFT code, 5 runs (48 to 144 atoms): 22 to 147 s each on 16 vCPUs (AMD EPYC, Intel Xeon)."]}